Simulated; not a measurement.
{"series": "Selective deposition: HfCp(NMe₂)₃ [(cyclopentadienyl)tris(dimethylamido)hafnium] on a layer of SiMe₂(NMe₂)₂ [bis(dimethylamino)dimethylsilane] on each surface", "what_changes": "the surface", "about": "These values are gathered from the members' own records, and the series may have further members that aren't given here. A pair of members is compared in the methods that have both. The methods disagree on it if two put it in opposite orders, each by more than any stated margin, and it's otherwise too close to tell if one is within that margin. Signs are counted likewise. A percentage is null where the mean size is within the margin. Agreement between methods doesn't show that they're right.", "quantities": [{"quantity": "the whole precursor's adsorption energy on the full layer, in eV", "methods_and_checks": ["Plane-wave PAW DFT on slabs in the DFT code. Learned potentials proposed the structures, r²SCAN+rVV10 converged them, and any other method is a single point on those. Energies have no zero-point terms. Each member has the fastest of its searched reactions, by transition-state theory at 250 °C and 10 Pa, so the sort can change along the series. A product can fall back until its by-product leaves, or until a further step uses it up, which is assumed to take a second. An H atom that splits off an arriving molecule on a metal is assumed not to return. The layer is one packing in a small periodic cell, on an ideal slab, and a missing molecule repeats in every cell. A real layer has a range of gaps, and boundaries and dirt, and can spread aside to make room. A co-reactant can also change it, as by hydrolysing a silane's remaining ligands. So these numbers don't say whether a real film grows. No barrier in a layer has been checked against a measurement. Forty cases on layers were searched again, from another seed and with twice the effort. In r²SCAN+rVV10, 76 bound states moved by 0.06 eV on average (5% of the binding), and three were lower by 0.2 to 0.9 eV. 126 reactions' tops moved by 0.15 eV (13% of their mean distance from the gas's level): 12 were lower by 0.2 to 1.3 eV, and 14 higher by 0.2 to 1.0. So the fastest rate at 250 °C moved over a hundredfold on 17 of 75 faces. Both searches share their potentials and their rules for sites, and can miss the same path. These are calculated steps on ideal slabs, and no forecast of whether or where a film grows, even where the methods agree. A rule that we built on such steps called 22 of 50 published cases of selective deposition rightly (44%), where always saying “no selectivity” gets 25."], "members": [{"member": "amorphous HfO₂ with 6.7 OH per nm²", "r²SCAN+rVV10": -0.79, "rev-vdW-DF2": -0.61, "optB88-vdW": -1.01, "HSE06-D3(BJ)": -0.9, "ωB97M-V": -0.93}, {"member": "amorphous SiO₂ with 4.1 OH per nm²", "r²SCAN+rVV10": -0.79, "rev-vdW-DF2": -0.73, "optB88-vdW": -1.12, "HSE06-D3(BJ)": -0.86, "ωB97M-V": -0.93}, {"member": "bare Ru(0001)", "r²SCAN+rVV10": -0.8, "rev-vdW-DF2": -0.66, "optB88-vdW": -0.96}, {"member": "bare W(110)", "r²SCAN+rVV10": -0.76, "rev-vdW-DF2": -0.62, "optB88-vdW": -0.9}], "agreement": {"margin": 0.1, "all methods": {"on_each_member's_sign": {"agree": 4, "disagree": 0}, "on_each_pair's_order": {"agree": 0, "disagree": 0, "too_close_to_tell": 6}}, "rev-vdW-DF2 against r²SCAN+rVV10": {"on_each_member's_sign": {"agree": 4, "disagree": 0}, "on_each_pair's_order": {"agree": 0, "disagree": 0, "too_close_to_tell": 6}, "mean_difference": 0.13, "mean_absolute_difference_as_percent_of_the_mean_size": 16.6, "mean_absolute_difference_in_changes_between_members_as_percent_of_their_mean_size": null}, "optB88-vdW against r²SCAN+rVV10": {"on_each_member's_sign": {"agree": 4, "disagree": 0}, "on_each_pair's_order": {"agree": 0, "disagree": 0, "too_close_to_tell": 6}, "mean_difference": -0.212, "mean_absolute_difference_as_percent_of_the_mean_size": 27.1, "mean_absolute_difference_in_changes_between_members_as_percent_of_their_mean_size": null}, "HSE06-D3(BJ) against r²SCAN+rVV10": {"on_each_member's_sign": {"agree": 2, "disagree": 0}, "on_each_pair's_order": {"agree": 0, "disagree": 0, "too_close_to_tell": 1}, "mean_difference": -0.09, "mean_absolute_difference_as_percent_of_the_mean_size": 11.4, "mean_absolute_difference_in_changes_between_members_as_percent_of_their_mean_size": null}, "ωB97M-V against r²SCAN+rVV10": {"on_each_member's_sign": {"agree": 2, "disagree": 0}, "on_each_pair's_order": {"agree": 0, "disagree": 0, "too_close_to_tell": 1}, "mean_difference": -0.14, "mean_absolute_difference_as_percent_of_the_mean_size": 17.7, "mean_absolute_difference_in_changes_between_members_as_percent_of_their_mean_size": null}}}, {"quantity": "the energy of the fastest reaction's top on the full layer, from the reactants, in eV", "methods_and_checks": ["Plane-wave PAW DFT on slabs in the DFT code. Learned potentials proposed the structures, r²SCAN+rVV10 converged them, and any other method is a single point on those. Energies have no zero-point terms. Each member has the fastest of its searched reactions, by transition-state theory at 250 °C and 10 Pa, so the sort can change along the series. A product can fall back until its by-product leaves, or until a further step uses it up, which is assumed to take a second. An H atom that splits off an arriving molecule on a metal is assumed not to return. The layer is one packing in a small periodic cell, on an ideal slab, and a missing molecule repeats in every cell. A real layer has a range of gaps, and boundaries and dirt, and can spread aside to make room. A co-reactant can also change it, as by hydrolysing a silane's remaining ligands. So these numbers don't say whether a real film grows. No barrier in a layer has been checked against a measurement. Forty cases on layers were searched again, from another seed and with twice the effort. In r²SCAN+rVV10, 76 bound states moved by 0.06 eV on average (5% of the binding), and three were lower by 0.2 to 0.9 eV. 126 reactions' tops moved by 0.15 eV (13% of their mean distance from the gas's level): 12 were lower by 0.2 to 1.3 eV, and 14 higher by 0.2 to 1.0. So the fastest rate at 250 °C moved over a hundredfold on 17 of 75 faces. Both searches share their potentials and their rules for sites, and can miss the same path. These are calculated steps on ideal slabs, and no forecast of whether or where a film grows, even where the methods agree. A rule that we built on such steps called 22 of 50 published cases of selective deposition rightly (44%), where always saying “no selectivity” gets 25."], "members": [{"member": "amorphous HfO₂ with 6.7 OH per nm²", "note": "O–H* + HfCp(NMe₂)₃ → O–Hf(C₅H₅)(NMe₂)₂* + HNMe₂. Its product has no bond to the surface, and may desorb. Somewhere on its path other bonds changed too, or an inhibitor was pushed up.", "r²SCAN+rVV10": 1.08, "rev-vdW-DF2": 1.51, "optB88-vdW": 1.03, "HSE06-D3(BJ)": 1.09, "ωB97M-V": 0.78}, {"member": "amorphous SiO₂ with 4.1 OH per nm²", "note": "O–H* + HfCp(NMe₂)₃ → O–Hf(C₅H₅)(NMe₂)₂* + HNMe₂. Somewhere on its path other bonds changed too, or an inhibitor was pushed up.", "r²SCAN+rVV10": -0.3, "rev-vdW-DF2": -0.04, "optB88-vdW": -0.5, "HSE06-D3(BJ)": -0.24, "ωB97M-V": -0.56}, {"member": "bare Ru(0001)", "note": "HfCp(NMe₂)₃ → C₁₁H₂₂HfN₃* + H*, by C–H scission. Somewhere on its path inhibitors have moved across the face, with no barrier calculated for that.", "r²SCAN+rVV10": 0.34, "rev-vdW-DF2": 0.58, "optB88-vdW": 0.3}, {"member": "bare W(110)", "note": "HfCp(NMe₂)₃ → C₁₁H₂₂HfN₃* + H*, by C–H scission. Somewhere on its path inhibitors have moved across the face, with no barrier calculated for that.", "r²SCAN+rVV10": 0.69, "rev-vdW-DF2": 0.93, "optB88-vdW": 0.68}], "agreement": {"margin": 0.1, "all methods": {"on_each_member's_sign": {"agree": 3, "disagree": 0, "too_close_to_tell": 1}, "on_each_pair's_order": {"agree": 6, "disagree": 0}}, "rev-vdW-DF2 against r²SCAN+rVV10": {"on_each_member's_sign": {"agree": 3, "disagree": 0, "too_close_to_tell": 1}, "on_each_pair's_order": {"agree": 6, "disagree": 0}, "mean_difference": 0.292, "mean_absolute_difference_as_percent_of_the_mean_size": 48.5, "mean_absolute_difference_in_changes_between_members_as_percent_of_their_mean_size": 13.1}, "optB88-vdW against r²SCAN+rVV10": {"on_each_member's_sign": {"agree": 4, "disagree": 0}, "on_each_pair's_order": {"agree": 6, "disagree": 0}, "mean_difference": -0.075, "mean_absolute_difference_as_percent_of_the_mean_size": 12.4, "mean_absolute_difference_in_changes_between_members_as_percent_of_their_mean_size": 12.9}, "HSE06-D3(BJ) against r²SCAN+rVV10": {"on_each_member's_sign": {"agree": 2, "disagree": 0}, "on_each_pair's_order": {"agree": 1, "disagree": 0}, "mean_difference": 0.035, "mean_absolute_difference_as_percent_of_the_mean_size": 5.1, "mean_absolute_difference_in_changes_between_members_as_percent_of_their_mean_size": 3.6}, "ωB97M-V against r²SCAN+rVV10": {"on_each_member's_sign": {"agree": 2, "disagree": 0}, "on_each_pair's_order": {"agree": 1, "disagree": 0}, "mean_difference": -0.28, "mean_absolute_difference_as_percent_of_the_mean_size": 40.6, "mean_absolute_difference_in_changes_between_members_as_percent_of_their_mean_size": 2.9}}}, {"quantity": "the whole precursor's adsorption energy on the layer with one molecule missing, in eV", "methods_and_checks": ["Plane-wave PAW DFT on slabs in the DFT code. Learned potentials proposed the structures, r²SCAN+rVV10 converged them, and any other method is a single point on those. Energies have no zero-point terms. Each member has the fastest of its searched reactions, by transition-state theory at 250 °C and 10 Pa, so the sort can change along the series. A product can fall back until its by-product leaves, or until a further step uses it up, which is assumed to take a second. An H atom that splits off an arriving molecule on a metal is assumed not to return. The layer is one packing in a small periodic cell, on an ideal slab, and a missing molecule repeats in every cell. A real layer has a range of gaps, and boundaries and dirt, and can spread aside to make room. A co-reactant can also change it, as by hydrolysing a silane's remaining ligands. So these numbers don't say whether a real film grows. No barrier in a layer has been checked against a measurement. Forty cases on layers were searched again, from another seed and with twice the effort. In r²SCAN+rVV10, 76 bound states moved by 0.06 eV on average (5% of the binding), and three were lower by 0.2 to 0.9 eV. 126 reactions' tops moved by 0.15 eV (13% of their mean distance from the gas's level): 12 were lower by 0.2 to 1.3 eV, and 14 higher by 0.2 to 1.0. So the fastest rate at 250 °C moved over a hundredfold on 17 of 75 faces. Both searches share their potentials and their rules for sites, and can miss the same path. These are calculated steps on ideal slabs, and no forecast of whether or where a film grows, even where the methods agree. A rule that we built on such steps called 22 of 50 published cases of selective deposition rightly (44%), where always saying “no selectivity” gets 25."], "members": [{"member": "amorphous HfO₂ with 6.7 OH per nm²", "r²SCAN+rVV10": -1.43, "rev-vdW-DF2": -1.25, "optB88-vdW": -1.72, "HSE06-D3(BJ)": -1.7, "ωB97M-V": -1.58}, {"member": "amorphous SiO₂ with 4.1 OH per nm²", "r²SCAN+rVV10": -0.88, "rev-vdW-DF2": -0.81, "optB88-vdW": -1.17, "HSE06-D3(BJ)": -0.95, "ωB97M-V": -0.98}, {"member": "bare Ru(0001)", "r²SCAN+rVV10": -1.79, "rev-vdW-DF2": -1.47, "optB88-vdW": -1.55}, {"member": "bare W(110)", "r²SCAN+rVV10": -2.18, "rev-vdW-DF2": -1.8, "optB88-vdW": -1.78}], "agreement": {"margin": 0.1, "all methods": {"on_each_member's_sign": {"agree": 4, "disagree": 0}, "on_each_pair's_order": {"agree": 4, "disagree": 1, "too_close_to_tell": 1}}, "rev-vdW-DF2 against r²SCAN+rVV10": {"on_each_member's_sign": {"agree": 4, "disagree": 0}, "on_each_pair's_order": {"agree": 6, "disagree": 0}, "mean_difference": 0.238, "mean_absolute_difference_as_percent_of_the_mean_size": 15.1, "mean_absolute_difference_in_changes_between_members_as_percent_of_their_mean_size": 25.1}, "optB88-vdW against r²SCAN+rVV10": {"on_each_member's_sign": {"agree": 4, "disagree": 0}, "on_each_pair's_order": {"agree": 4, "disagree": 1, "too_close_to_tell": 1}, "mean_difference": 0.015, "mean_absolute_difference_as_percent_of_the_mean_size": 19.4, "mean_absolute_difference_in_changes_between_members_as_percent_of_their_mean_size": 61.0}, "HSE06-D3(BJ) against r²SCAN+rVV10": {"on_each_member's_sign": {"agree": 2, "disagree": 0}, "on_each_pair's_order": {"agree": 1, "disagree": 0}, "mean_difference": -0.17, "mean_absolute_difference_as_percent_of_the_mean_size": 14.7, "mean_absolute_difference_in_changes_between_members_as_percent_of_their_mean_size": 36.4}, "ωB97M-V against r²SCAN+rVV10": {"on_each_member's_sign": {"agree": 2, "disagree": 0}, "on_each_pair's_order": {"agree": 1, "disagree": 0}, "mean_difference": -0.125, "mean_absolute_difference_as_percent_of_the_mean_size": 10.8, "mean_absolute_difference_in_changes_between_members_as_percent_of_their_mean_size": 9.1}}}, {"quantity": "the energy of the fastest reaction's top on the layer with one molecule missing, from the reactants, in eV", "methods_and_checks": ["Plane-wave PAW DFT on slabs in the DFT code. Learned potentials proposed the structures, r²SCAN+rVV10 converged them, and any other method is a single point on those. Energies have no zero-point terms. Each member has the fastest of its searched reactions, by transition-state theory at 250 °C and 10 Pa, so the sort can change along the series. A product can fall back until its by-product leaves, or until a further step uses it up, which is assumed to take a second. An H atom that splits off an arriving molecule on a metal is assumed not to return. The layer is one packing in a small periodic cell, on an ideal slab, and a missing molecule repeats in every cell. A real layer has a range of gaps, and boundaries and dirt, and can spread aside to make room. A co-reactant can also change it, as by hydrolysing a silane's remaining ligands. So these numbers don't say whether a real film grows. No barrier in a layer has been checked against a measurement. Forty cases on layers were searched again, from another seed and with twice the effort. In r²SCAN+rVV10, 76 bound states moved by 0.06 eV on average (5% of the binding), and three were lower by 0.2 to 0.9 eV. 126 reactions' tops moved by 0.15 eV (13% of their mean distance from the gas's level): 12 were lower by 0.2 to 1.3 eV, and 14 higher by 0.2 to 1.0. So the fastest rate at 250 °C moved over a hundredfold on 17 of 75 faces. Both searches share their potentials and their rules for sites, and can miss the same path. These are calculated steps on ideal slabs, and no forecast of whether or where a film grows, even where the methods agree. A rule that we built on such steps called 22 of 50 published cases of selective deposition rightly (44%), where always saying “no selectivity” gets 25."], "members": [{"member": "amorphous HfO₂ with 6.7 OH per nm²", "note": "O–H* + HfCp(NMe₂)₃ → O–Hf(C₅H₅)(NMe₂)₂* + HNMe₂. Its top is a constrained structure, and no saddle. Somewhere on its path other bonds changed too, or an inhibitor was pushed up.", "r²SCAN+rVV10": -0.91, "rev-vdW-DF2": -0.65, "optB88-vdW": -1.14, "HSE06-D3(BJ)": -1.07, "ωB97M-V": -1.07}, {"member": "amorphous SiO₂ with 4.1 OH per nm²", "note": "O–H* + HfCp(NMe₂)₃ → O–Hf(C₅H₅)(NMe₂)₂* + HNMe₂.", "r²SCAN+rVV10": -0.7, "rev-vdW-DF2": -0.58, "optB88-vdW": -1.03, "HSE06-D3(BJ)": -0.81, "ωB97M-V": -0.83}, {"member": "bare Ru(0001)", "note": "HfCp(NMe₂)₃ → C₁₁H₂₂HfN₃* + H*, by C–H scission.", "r²SCAN+rVV10": -1.23, "rev-vdW-DF2": -0.92, "optB88-vdW": -1.08}, {"member": "bare W(110)", "note": "HfCp(NMe₂)₃ → C₁₁H₂₂HfN₃* + H*, by C–H scission.", "r²SCAN+rVV10": -1.67, "rev-vdW-DF2": -1.31, "optB88-vdW": -1.29}], "agreement": {"margin": 0.1, "all methods": {"on_each_member's_sign": {"agree": 4, "disagree": 0}, "on_each_pair's_order": {"agree": 3, "disagree": 0, "too_close_to_tell": 3}}, "rev-vdW-DF2 against r²SCAN+rVV10": {"on_each_member's_sign": {"agree": 4, "disagree": 0}, "on_each_pair's_order": {"agree": 5, "disagree": 0, "too_close_to_tell": 1}, "mean_difference": 0.262, "mean_absolute_difference_as_percent_of_the_mean_size": 23.3, "mean_absolute_difference_in_changes_between_members_as_percent_of_their_mean_size": 23.8}, "optB88-vdW against r²SCAN+rVV10": {"on_each_member's_sign": {"agree": 4, "disagree": 0}, "on_each_pair's_order": {"agree": 4, "disagree": 0, "too_close_to_tell": 2}, "mean_difference": -0.0075, "mean_absolute_difference_as_percent_of_the_mean_size": 24.2, "mean_absolute_difference_in_changes_between_members_as_percent_of_their_mean_size": 77.7}, "HSE06-D3(BJ) against r²SCAN+rVV10": {"on_each_member's_sign": {"agree": 2, "disagree": 0}, "on_each_pair's_order": {"agree": 1, "disagree": 0}, "mean_difference": -0.135, "mean_absolute_difference_as_percent_of_the_mean_size": 16.8, "mean_absolute_difference_in_changes_between_members_as_percent_of_their_mean_size": 23.8}, "ωB97M-V against r²SCAN+rVV10": {"on_each_member's_sign": {"agree": 2, "disagree": 0}, "on_each_pair's_order": {"agree": 1, "disagree": 0}, "mean_difference": -0.145, "mean_absolute_difference_as_percent_of_the_mean_size": 18.0, "mean_absolute_difference_in_changes_between_members_as_percent_of_their_mean_size": 14.3}}}]}